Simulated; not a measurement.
{"series": "Adsorption of compounds of Ta on bare α-Al₂O₃(0001)", "what_changes": "the ligands", "about": "These values are gathered from the members' own records, and the series may have further members that aren't given here. A pair of members is compared in the methods that have both. The methods disagree on it if two put it in opposite orders, each by more than any stated margin, and it's otherwise too close to tell if one is within that margin. Signs are counted likewise. A percentage is null where the mean size is within the margin. Agreement between methods doesn't show that they're right.", "quantities": [{"quantity": "adsorption energy, in eV", "methods_and_checks": ["Plane-wave PAW DFT, with one adsorbate in a periodic slab's cell. A learned potential proposed the poses, r²SCAN+rVV10 relaxed the best, and the other functionals took its lowest structure, which they relaxed again on metals and left as it was elsewhere, so another form may be lower in them. Each value is for the lowest structure found in which the adsorbate stays whole, counted from the clean slab and the free adsorbate, and is negative for binding. A member that reacted in every start, or in effect in its lowest structure, is missing. Reactions weren't searched for and no barrier was calculated, so a member with no remark on a lower product may be only metastable too. Members can also differ in their cell, as each one's coverage shows, and unlike surfaces in their slab's thickness and in how fully they're ended."], "members": [{"member": "TaF5", "note": "0.7 per nm²; Ta bonded to the surface's O at 2.09 Å; counted from the monomer, though its vapour can be largely dimers; its class is unchecked against measurements", "r²SCAN+rVV10": -4.62, "rev-vdW-DF2": -4.03, "RPBE-D3": -3.5, "HSE06-D3": -4.44, "ωB97M-V": -4.54}, {"member": "TaCl5", "note": "0.7 per nm²; Ta bonded to the surface's O at 2.12 Å; its class is unchecked against measurements", "r²SCAN+rVV10": -2.98, "rev-vdW-DF2": -2.69, "RPBE-D3": -2.41, "HSE06-D3": -3.32, "ωB97M-V": -3.16}, {"member": "Ta(NMe2)5", "note": "0.7 per nm²; N bonded to the surface's Al at 1.94 Å, with 1 Ta–N bond much stretched; the search also met a lower product of a reaction, at -4.24 eV in r²SCAN+rVV10; its class is unchecked against measurements; its own record has a doubt", "r²SCAN+rVV10": -2.76, "rev-vdW-DF2": -2.3, "RPBE-D3": -2.51, "HSE06-D3": -3.14, "ωB97M-V": -2.86}, {"member": "Ta(NtBu)(NEt2)3", "note": "0.7 per nm²; Ta bonded to the surface's O at 2.18 Å, with 1 Ta–N bond much stretched; its class is unchecked against measurements; its own record has a doubt", "r²SCAN+rVV10": -3.99, "rev-vdW-DF2": -3.43, "RPBE-D3": -3.74, "HSE06-D3": -4.41, "ωB97M-V": -4.26}], "agreement": {"margin": 0.05, "all methods": {"on_each_member's_sign": {"agree": 4, "disagree": 0}, "on_each_pair's_order": {"agree": 4, "disagree": 2}}, "rev-vdW-DF2 against r²SCAN+rVV10": {"on_each_member's_sign": {"agree": 4, "disagree": 0}, "on_each_pair's_order": {"agree": 6, "disagree": 0}, "mean_difference": 0.475, "mean_absolute_difference_as_percent_of_the_mean_size": 13.2, "mean_absolute_difference_in_changes_between_members_as_percent_of_their_mean_size": 15.2}, "RPBE-D3 against r²SCAN+rVV10": {"on_each_member's_sign": {"agree": 4, "disagree": 0}, "on_each_pair's_order": {"agree": 4, "disagree": 2}, "mean_difference": 0.547, "mean_absolute_difference_as_percent_of_the_mean_size": 15.3, "mean_absolute_difference_in_changes_between_members_as_percent_of_their_mean_size": 44.5}, "HSE06-D3 against r²SCAN+rVV10": {"on_each_member's_sign": {"agree": 4, "disagree": 0}, "on_each_pair's_order": {"agree": 5, "disagree": 0, "too_close_to_tell": 1}, "mean_difference": -0.24, "mean_absolute_difference_as_percent_of_the_mean_size": 9.2, "mean_absolute_difference_in_changes_between_members_as_percent_of_their_mean_size": 27.9}, "ωB97M-V against r²SCAN+rVV10": {"on_each_member's_sign": {"agree": 4, "disagree": 0}, "on_each_pair's_order": {"agree": 6, "disagree": 0}, "mean_difference": -0.117, "mean_absolute_difference_as_percent_of_the_mean_size": 4.4, "mean_absolute_difference_in_changes_between_members_as_percent_of_their_mean_size": 17.1}}}]}